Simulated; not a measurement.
{"material": "P4₂/nmc HfO₂(100) on F-43m BN(110)", "family": "junctions of semiconductors and insulators", "design": {"substrate": "BN F-43m", "film": "HfO2 P4_2/nmc", "fit": 1}, "method": "One abrupt interface between two stoichiometric slabs in vacuum, at 0 K, with the film strained to the substrate. Indices are on the axes of each space group's standard setting. Each crystal was relaxed beforehand in r²SCAN+rVV10 in VASP. The learned potential PET-MAD ranked its faces and endings, and with D3 chose the arrangement, and but for magnetic metals and some other magnets set the film's thinning and inner displacements and each slab's far face, which DFT holds as they are. r²SCAN+rVV10 in our DFT code (PAW, 480 eV, dipole correction) relaxed up to 6 Å on each side of the interface, and the same atoms of each slab alone, for up to three pairs of endings. The values are those of the pair with the highest work of separation less the cost of its two cuts, which is the potential's less what the bare slabs gain in DFT. Band edges are those of the unstrained bulk crystals in HSE06, plus any spin–orbit shift from r²SCAN in VASP, lined up by the atoms' potentials in each slab's middle, and followed to the interface along any field there.", "check_against_measurements": {"summary": "The valence offsets were compared with published measurements on 103 pairs, whatever face was measured, and the conduction offsets on 40, many of them derived from measured gaps. They were 0.91 and 0.93 eV off (root mean square). Half of the valence offsets were within 0.38 eV, but 19 missed by over 1 eV, and the worst by 3.9 eV. Sorted afterwards, those with a face that is said to be made neutral by a partly filled plane, or with a warning of a field, did no better than predicting no change, and those with a gap of over 6 eV were about 1.2 eV off. The work and the dipole are unchecked. About a fifth of the library was added after this comparison: most of its magnets, ordered alloys and semimetals, every crystal of over 24 atoms, and those with Pr, Nd or a noble gas.", "properties": {"valence offset": {"bar": "missed, with a mean error in a change of 0.92 eV, against a bar of 0.35 and 1.76 for predicting no change", "least_change_taken_as_resolved": "0.95 eV"}, "conduction offset": {"bar": "missed, with a mean error in a change of 0.70 eV, against a bar of 0.35 and 1.42 for predicting no change", "least_change_taken_as_resolved": "0.95 eV"}}}, "known_limit": "Our DFT code often warns that a k-mesh, which is shifted off Γ, lacks the crystal's symmetry. For 107 bulk crystals with that warning, the HSE06 gaps were within 0.1 eV of VASP's. Its effect on the slabs is untested.", "warnings": ["Nothing tests how far the two crystals would react in time, or whether this interface could be grown. Other faces, endings or oxygen contents can give very different values."], "substrate": {"formula": "BN", "space_group": "F-43m", "lattice_lengths_A": [3.611, 3.611, 3.611], "face": "(110)", "cells_in_the_ending": 1, "outer_planes_before_relaxing": "BN, BN at 1.3 Å, BN at 2.6 Å", "on_the_relaxed_bare_face": "each element's outermost atom lies at a depth of 0.0 Å for N and 0.2 Å for B", "hse06_gap_eV": 5.79, "r2scan_rvv10_gap_without_spin_orbit_coupling_eV": 4.96, "spin_orbit_coupling_included": false, "bare_ionisation_energy_eV": 7.96, "bare_electron_affinity_eV": 2.17}, "film": {"formula": "HfO2", "space_group": "P4_2/nmc", "lattice_lengths_A": [3.564, 3.564, 5.152], "face": "(100)", "cells_in_the_ending": 1, "outer_planes_before_relaxing": "HfO₂, HfO₂ at 1.8 Å", "on_the_relaxed_bare_face": "each element's outermost atom lies at a depth of 0.0 Å for O and 0.3 Å for Hf", "note": "The lattice lengths are the unstrained crystal's, and the bare levels the strained film's.", "hse06_gap_eV": 6.3, "r2scan_rvv10_gap_without_spin_orbit_coupling_eV": 5.16, "spin_orbit_coupling_included": true, "bare_ionisation_energy_eV": 7.0, "bare_electron_affinity_eV": 0.69}, "fit": "1 cell of HfO₂(100) on 2 of BN(110), with [010] along [001], in 18.4 Å² and 77 atoms; the film is strained by +1.3% and −0.9% in the plane and −0.4% along its normal", "values": {"valence_offset_eV": -1.58, "conduction_offset_eV": -1.07, "work_of_separation_J_per_m2": 2.6, "shortest_distance_across_A": 1.53, "interface_dipole_eV": -2.55, "alignment": "staggered (type II), with the lower conduction edge in HfO₂ and the higher valence edge in BN"}, "standard_errors": {}, "definitions": {"valence_offset_eV": "The film's valence edge less the substrate's.", "conduction_offset_eV": "The film's conduction edge less the substrate's.", "work_of_separation_J_per_m2": "The energy to part the interface into two relaxed slabs, with the film still strained.", "shortest_distance_across_A": "The shortest distance between an atom of the substrate and one of the film.", "interface_dipole_eV": "How far joining raises the film's levels against the substrate's, from where a common vacuum level puts them."}, "search": ["the learned potential PET-MAD, with D3's dispersion, relaxed 32 placings, and has a work of separation of 2.57 J/m² for this one", "BN ends, before relaxing and in one cell of its face, in BN, BN at 1.3 Å, BN at 2.6 Å", "HfO₂ ends, before relaxing and in one cell of its face, in HfO₂, HfO₂ at 1.8 Å"], "other_endings": [], "bonding": "shortest distance across 1.53 Å (O–B, the film's atom first); contacts within 1.17 times their covalent radii and 0.7 Å of both atoms' shortest: O–B 5.4 per nm² at 1.53 Å, Hf–N 5.4 per nm² at 2.11 Å, Hf–B 5.4 per nm² at 2.68 Å", "structure": {"cell_A": [[0.0, 3.611, 0.0], [-5.106, 0.0, 0.0], [0.0, 0.0, 46.08]], "symbols": "B N B N B N B N B N B N B N B N B N B N B N B N B N B N B N B N B N B N B N B N B N B N Hf O O Hf O O Hf O O Hf O O Hf O O Hf O O Hf O O Hf O O Hf O O Hf O O Hf O O", "substrate_atoms": 44, "positions_from_the_learned_potential_A": [[-2.55, 3.42, 7.09], [-1.28, 2.76, 6.87], [-1.28, 1.8, 8.09], [-2.55, 0.92, 8.11], [-2.55, 3.61, 9.44], [-1.28, 2.71, 9.42], [-1.28, 1.81, 10.69], [-2.55, 0.9, 10.69], [-2.55, 3.61, 11.96], [-1.28, 2.71, 11.96], [-1.28, 1.81, 13.24], [-2.55, 0.9, 13.24], [-2.55, 0.0, 14.52], [-1.28, 2.71, 14.52], [-1.28, 1.81, 15.79], [-2.55, 0.9, 15.79], [-2.55, 0.0, 17.08], [-1.28, 2.71, 17.06], [-1.3, 1.81, 18.37], [-2.55, 0.91, 18.38], [-2.52, 3.57, 19.71], [-1.25, 2.73, 19.59], [-0.0, 3.42, 7.09], [-3.83, 2.76, 6.87], [-3.83, 1.8, 8.09], [-0.0, 0.92, 8.11], [-5.11, 3.61, 9.44], [-3.83, 2.71, 9.42], [-3.83, 1.81, 10.69], [-5.11, 0.9, 10.69], [0.0, 3.61, 11.96], [-3.83, 2.71, 11.96], [-3.83, 1.81, 13.24], [-5.11, 0.9, 13.24], [-5.11, 0.0, 14.52], [-3.83, 2.71, 14.52], [-3.83, 1.81, 15.79], [0.0, 0.9, 15.79], [-0.0, 3.6, 17.04], [-3.83, 2.7, 17.05], [-3.81, 1.79, 18.33], [-0.0, 0.92, 18.34], [-0.03, 3.44, 19.36], [-3.85, 2.73, 19.54], [-4.49, 2.25, 38.89], [-0.5, 0.44, 39.21], [-3.19, 0.44, 39.15], [-1.88, 0.44, 37.61], [-0.71, 2.25, 37.36], [-3.22, 2.25, 37.34], [-4.1, 2.25, 35.43], [-5.03, 0.44, 35.42], [-2.49, 0.44, 35.58], [-1.48, 0.44, 33.76], [-0.46, 2.25, 33.76], [-3.01, 2.25, 33.76], [-4.04, 2.25, 31.98], [-5.06, 0.44, 31.98], [-2.52, 0.44, 31.98], [-1.48, 0.44, 30.2], [-0.46, 2.25, 30.21], [-3.01, 2.25, 30.2], [-4.04, 2.25, 28.43], [-5.06, 0.44, 28.43], [-2.52, 0.44, 28.43], [-1.48, 0.44, 26.65], [-0.46, 2.25, 26.66], [-3.01, 2.25, 26.65], [-4.08, 2.24, 24.94], [-5.07, 0.44, 24.89], [-2.53, 0.45, 24.86], [-1.6, 0.43, 23.0], [-0.56, 2.23, 23.17], [-3.03, 2.27, 23.09], [-4.25, 2.15, 21.53], [-0.06, 0.41, 21.52], [-2.66, 0.58, 21.09]], "relaxed_positions_A": [[-2.55, 3.42, 7.09], [-1.28, 2.76, 6.87], [-1.28, 1.8, 8.09], [-2.55, 0.92, 8.11], [-2.55, 3.61, 9.44], [-1.28, 2.71, 9.42], [-1.28, 1.81, 10.69], [-2.55, 0.9, 10.69], [-2.55, 3.61, 11.96], [-1.28, 2.71, 11.96], [-1.28, 1.81, 13.24], [-2.55, 0.9, 13.24], [-2.55, 0.0, 14.52], [-1.28, 2.71, 14.52], [-1.28, 1.81, 15.79], [-2.55, 0.9, 15.79], [-2.55, -0.0, 17.08], [-1.28, 2.7, 17.07], [-1.3, 1.81, 18.39], [-2.55, 0.91, 18.39], [-2.53, 3.56, 19.71], [-1.25, 2.72, 19.62], [-0.0, 3.42, 7.09], [-3.83, 2.76, 6.87], [-3.83, 1.8, 8.09], [-0.0, 0.92, 8.11], [-5.11, 3.61, 9.44], [-3.83, 2.71, 9.42], [-3.83, 1.81, 10.69], [-5.11, 0.9, 10.69], [0.0, 3.61, 11.96], [-3.83, 2.71, 11.96], [-3.83, 1.81, 13.24], [-5.11, 0.9, 13.24], [-5.11, 0.0, 14.52], [-3.83, 2.71, 14.52], [-3.83, 1.81, 15.79], [0.0, 0.9, 15.79], [-0.0, 3.6, 17.04], [-3.83, 2.7, 17.07], [-3.81, 1.78, 18.35], [-0.01, 0.91, 18.35], [-0.04, 3.45, 19.37], [-3.86, 2.73, 19.55], [-4.51, 2.25, 38.9], [-0.52, 0.45, 39.22], [-3.22, 0.44, 39.16], [-1.91, 0.44, 37.62], [-0.74, 2.25, 37.38], [-3.25, 2.25, 37.35], [-4.12, 2.25, 35.44], [-5.05, 0.45, 35.44], [-2.51, 0.44, 35.59], [-1.5, 0.44, 33.77], [-0.49, 2.25, 33.77], [-3.03, 2.25, 33.77], [-4.07, 2.25, 31.99], [-5.08, 0.44, 31.99], [-2.54, 0.44, 31.99], [-1.5, 0.44, 30.22], [-0.49, 2.25, 30.22], [-3.03, 2.25, 30.22], [-4.07, 2.25, 28.44], [-5.08, 0.44, 28.44], [-2.54, 0.44, 28.44], [-1.5, 0.44, 26.67], [-0.49, 2.25, 26.67], [-3.03, 2.25, 26.67], [-4.1, 2.24, 24.94], [-5.08, 0.44, 24.95], [-2.54, 0.45, 24.87], [-1.63, 0.43, 22.99], [-0.59, 2.23, 23.21], [-3.06, 2.27, 23.1], [-4.27, 2.14, 21.54], [-0.08, 0.4, 21.56], [-2.68, 0.58, 21.1]], "largest_force_eV_per_A": 0.224}, "run_times": ["structure search with the learned potential PET-MAD and D3 (77 atoms): 303 s on 16 vCPUs (AMD EPYC).", "r²SCAN+rVV10 potentials and edges of a bulk crystal in our DFT code, 2 runs (2 to 6 atoms): 4 to 5 s each on 16 vCPUs (AMD EPYC).", "HSE06 band edges of a bulk crystal in our DFT code, 2 runs (2 to 6 atoms): 6 to 7 s each on 16 vCPUs (AMD EPYC).", "r²SCAN+rVV10 relaxation of a slab in our DFT code, 3 runs (33 to 77 atoms): 38 to 372 s each on 16 vCPUs (AMD EPYC).", "r²SCAN+rVV10 single point of a slab in our DFT code, 3 runs (33 to 77 atoms): 13 to 59 s each on 16 vCPUs (AMD EPYC)."]}